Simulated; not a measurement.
{"fragment": "H2", "formula": "H2", "covered_by": "O*, about 10.4 a nm²", "face": "NiSi₂(111)", "about": "Part of a network of reactions for the thermal atomic layer deposition of NiSi2 on itself. The slab was cut from the crystal at rev-vdW-DF2's lattice (a = 5.437 Å), and is 10.9 Å thick, with its lowest 50% of atoms held and Si outermost. In rev-vdW-DF2 it had the lowest surface energy of 18 endings of 9 low-index faces that aren't polar, each in its smallest cell, at chemical potentials midway between those of the film's equilibria with its two neighbouring solids. In rev-vdW-DF2's tests of this slab with Cl, CO and an adatom, a finer k-mesh than the energies' moved an energy of adsorption by up to 0.02 eV (2.5%), a wider cell (where the site was the same) by 0.009 eV (1.1%), and more held layers by 0.01 eV (1.2%), where the percentages are of those energies' mean size.", "method": "Plane-wave PAW DFT. rev-vdW-DF2 made the structures and vibrations, from starts that learned potentials proposed, and r²SCAN+rVV10, optB88-vdW and RPBE are single points on those structures. optB88-vdW is close kin to rev-vdW-DF2, so their agreement shows little. RPBE has no dispersion, so it binds large fragments too weakly, to the slab and to each other. A star marks what is adsorbed. Energies are electronic, with no zero-point energy unless they say so. PET-MAD ran with D3 dispersion.", "no_result": "In DFT no start left it on the surface with the layer and the slab whole, and with no bond to a spectator that would count here as another species. That doesn't show that it can't bind.", "run_times": ["a search for a fragment's layers with the learned potential PET-MAD (126 atoms): 10,019 s on 16 vCPUs (AMD EPYC).", "anneals by molecular dynamics, and relaxations with a learned potential, and not DFT (120 atoms): 49 s on one shared H100.", "relaxations with a learned potential, and not DFT, 2 runs (120 to 122 atoms): 2 to 3 s each on one shared H100.", "rev-vdW-DF2 relaxation of a slab, 3 runs (120 to 122 atoms): 119 to 464 s each on 16 vCPUs (AMD EPYC).", "rev-vdW-DF2 single point on a slab, with a search for lower electronic states, 2 runs (120 atoms): 119 to 464 s each on 16 vCPUs (AMD EPYC, Intel Xeon).", "a search for a fragment's poses with the learned potential PET-MAD (110 atoms): 163 s on 16 vCPUs (Intel Xeon).", "a search for a fragment's poses among spectators with the learned potential PET-MAD (122 atoms): 2,217 s on 16 vCPUs (AMD EPYC).", "r²SCAN+rVV10 single point on a slab, with a search for lower electronic states (120 atoms): 246 s on 16 vCPUs (AMD EPYC).", "optB88-vdW single point on a slab, with a search for lower electronic states (120 atoms): 103 s on 16 vCPUs (AMD EPYC).", "RPBE single point on a slab, with a search for lower electronic states (120 atoms): 65 s on 16 vCPUs (AMD EPYC)."]}